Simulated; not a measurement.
{"property": "nucleation of a metal on a surface: a small cluster, flat against heaped", "metal": "Ru", "atoms": 3, "substrate": "bare WC(0001), ending in W", "series": ["Ru clusters on bare WC(0001), ending in W, by the number of atoms", "Clusters of 3 atoms on bare WC(0001), ending in W, by the metal", "Clusters of 3 Ru atoms, by the substrate"], "slab": "The slab was cut from the bulk crystal, with 7 atomic layers, and W outermost on both sides. The lowest 3 are held at the bulk's places. Its cell has 84 atoms.", "method": "Plane-wave PAW DFT, with a dipole correction, a 3×3 k-mesh and 0.15 eV of Gaussian smearing, from which the energies are extrapolated to none. r²SCAN+rVV10 (cutoff 450 eV) chose the structures. RPBE (420 eV) and PBEsol (420 eV) relaxed those again wherever they give a value, with no wider search. All are on r²SCAN+rVV10's lattice. In the DFT code each final energy had a search for lower electronic states with collinear spins, which doesn't try every magnetic order. There is no spin–orbit, zero-point or thermal term, and no vibrations were calculated. The free atom is in each method's lowest state, which needn't be the real atom's.", "search": "The learned potentials PET-MAD-S v1.6.0 and PET-OMat-S v1.0.0 (with D3) and a third one relaxed 370 random, grown and altered starts, and any that split or came within 4.3 Å of its periodic image was dropped. r²SCAN+rVV10 at 450 eV on a 2×2 k-mesh shifted off Γ began to relax 9 of their low structures, and went on with 2, of which 1 had the full settings. A potential also chose some of the relaxations' steps, but every structure here ends on DFT's own forces (at most 0.06 eV/Å, or 0.08 in the other relaxed methods).", "definitions": "A cluster is heaped if an atom sits on top of others, or stands over 1.2 Å above one and clearly further from the slab, so an upright one counts. Any other is called flat, and can be tilted, puckered or even three-dimensional. Either may be a saddle. One under which a bond of the slab has parted counts apart, as reacted. Reactions, alloying and defects weren't searched for. But for their difference, the energies are of the lower of flat and heaped, and a positive binding is a gain.", "known_errors": "This method missed our own marks against measurements. In r²SCAN+rVV10, dimers' binding on metals had a median error of 47% (0.09 eV; always guessing the measured median gives 34%), too strong in 6 of 14, with the right sign in 10 of 11 changes over 0.1 eV. Lone atoms' binding, nearly all on metals, had a median error of 26% (0.53 eV; always guessing the measured median gives 15%), too strong in 21 of 26, with the right sign in 48 of 62 changes over 0.1 eV. Whether the flat cluster of six is the lower gave the observed wetting in 50 of 59 pairs, and wrongly said 'wets' in 9 and 'does not wet' in 0, while guessing that metals alone are wetted gets 50. No nitride, silica or passivated face was among these. A search of twice the effort from another seed, on 25 random pairs of this sort, ended over 0.1 eV lower for 8 of 129 structures and as much higher for 1 (by at most 1.2 eV, or 11% of that one's binding against free atoms). It found 6 forms that the first hadn't, and missed 3. With a denser mesh (and a metal one layer thicker) or a wider sheet, the binding per atom of 12 clusters of four against free atoms moved by at most 0.09 eV (2%). Heaped less flat moved by at most 0.11 eV (10% of its mean size), but for one case whose new search missed the lowest heap, by 2.0 eV.", "energies_eV": {"binding per atom, against lone adatoms": {"r²SCAN+rVV10": 0.23, "RPBE": 0.14, "PBEsol": 0.22}, "binding of the last atom, against a lone adatom": {"r²SCAN+rVV10": 0.47, "RPBE": 0.28, "PBEsol": 0.45}, "energy per atom over the bulk metal": {"r²SCAN+rVV10": 0.47, "RPBE": 0.29, "PBEsol": 0.52}, "binding per atom, against free atoms": {"r²SCAN+rVV10": 6.2, "RPBE": 5.68, "PBEsol": 7.24}}, "agreement_on_the_sign": {"binding per atom, against lone adatoms": "all 3 methods agree"}, "forms_not_found": {"heaped": "The potentials' search gave no heaped structure, so DFT tried none."}, "structures_in_r²SCAN+rVV10": {"surface_cell_ang": [[10.07, 0.0], [-5.04, 8.72]], "flat": {"shape": "planar", "raised_atoms": 0, "distances_between_neighbours_ang": [2.63, 2.63, 2.63], "each_atom's_nearest_in_the_slab_ang": ["W 2.50, W 2.50, W 2.64", "W 2.50, W 2.50, W 2.64", "W 2.50, W 2.50, W 2.64"], "heights_over_the_clean_slab's_highest_atom_but_H_ang": [1.93, 1.93, 1.93], "largest_move_of_a_slab_atom_but_H_ang": 0.06, "bader_charge_e": -1.34, "atoms'_Hirshfeld_moments_muB": [0.0, 0.0, 0.0], "moment_of_the_cell_muB": 0.0, "work_function_eV": 4.17, "binding_within_the_cluster_lifted_off_and_frozen_eV": 5.66, "binding_of_that_frozen_cluster_to_the_slab_eV": 12.94, "distance_to_its_periodic_image_ang": 7.9, "atoms_from_its_middle_ang": ["Ru 0.76 -1.31 0.00", "Ru 0.76 1.31 0.00", "Ru -1.52 0.00 0.00"], "nearest_slab_atoms_ang": ["W -0.86 1.49 -1.89", "W 1.72 0.00 -1.89", "W -0.86 -1.49 -1.89", "W -3.35 0.00 -1.91", "W 1.67 -2.90 -1.91", "W 1.67 2.90 -1.91", "C 0.84 1.46 -3.30", "C 0.84 -1.46 -3.30", "C -1.68 0.00 -3.30"]}}, "lone_adatom": {"binding_against_the_free_atom_eV": {"r²SCAN+rVV10": 5.97, "RPBE": 5.54, "PBEsol": 7.02}, "in_r²SCAN+rVV10": {"each_atom's_nearest_in_the_slab_ang": ["W 2.47, W 2.47, W 2.47"], "heights_over_the_clean_slab's_highest_atom_but_H_ang": [1.83], "largest_move_of_a_slab_atom_but_H_ang": 0.05, "bader_charge_e": -0.6, "atoms'_Hirshfeld_moments_muB": [0.7], "moment_of_the_cell_muB": 0.8, "work_function_eV": 4.53}}, "free_atom's_unpaired_electrons": {"r²SCAN+rVV10": 4.0, "RPBE": 4.0, "PBEsol": 4.0}, "bulk_metal_cohesive_energy_eV": {"r²SCAN+rVV10": 6.67, "RPBE": 5.98, "PBEsol": 7.77}, "clean_slab_in_r²SCAN+rVV10": {"work_function_eV": 5.18}, "other_runs": "Those of the lone adatom, the clean slab and the other references are in this pair's record of two atoms, and each smaller cluster's in its own.", "run_times": ["relaxations with a learned potential, and not DFT, 3 runs (87 atoms): 2 to 13 s each on one shared H100.", "search for a cluster's structures on the learned potential PET-MAD-S v1.6.0 (87 atoms): 455 s on 8 vCPUs (AMD EPYC).", "search for a cluster's structures on the learned potential PET-OMat-S v1.0.0 (87 atoms): 162 s on 8 vCPUs (Intel Xeon).", "r²SCAN+rVV10 points of a first look at a cluster, in the DFT code, 4 runs (87 atoms): 246 to 924 s each on 8 vCPUs (AMD EPYC, Intel Xeon).", "r²SCAN+rVV10 points of a first look at a cluster (first steps chosen on PET-MAD-S v1.6.0, corrected to them), in the DFT code, 3 runs (87 atoms): 270 to 1,044 s each on 8 vCPUs (AMD EPYC, Intel Xeon).", "r²SCAN+rVV10 points of a first look at a cluster (first steps chosen on PET-OMat-S v1.0.0, corrected to them), in the DFT code, 2 runs (87 atoms): 236 to 474 s each on 8 vCPUs (AMD EPYC).", "r²SCAN+rVV10 points that relax a cluster, with the search for lower states (first steps chosen on PET-OMat-S v1.0.0, corrected to them), in the DFT code (87 atoms): 1,620 s on 16 vCPUs (Intel Xeon).", "RPBE points that relax a cluster, with the search for lower states (first steps chosen on PET-OMat-S v1.0.0, corrected to them), in the DFT code (87 atoms): 270 s on 16 vCPUs (AMD EPYC).", "PBEsol points that relax a cluster, with the search for lower states (first steps chosen on PET-OMat-S v1.0.0, corrected to them), in the DFT code (87 atoms): 221 s on 16 vCPUs (Intel Xeon).", "r²SCAN+rVV10 single points of a cluster lifted off its slab, with the search for lower states, in the DFT code (3 atoms): 325 s on 8 vCPUs (Intel Xeon)."]}